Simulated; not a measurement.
{"formula": "FrLa(CO3)2", "space_group": "C2/c", "property": "effective masses", "method": {"name": "r²SCAN without spin–orbit coupling or phonons, as the bare bands' conductivity masses, averaged over each edge's carriers at 300 K", "program": "The DFT code and BoltzTraP2 26.3.1"}, "notes": ["A carrier's mass is the harmonic mean over directions.", "The distance to the next band is the least at one k-point, among the states within 0.1 eV of the edge.", "Coordinates of k are in the reciprocal axes of the conventional cell.", "The remaining notes are on the crystal's structure and ground state.", "Nearly all the compounds of Fr from which the hull is built are copies of like elements' compounds, so a missing competing phase is likelier than usual.", "The gap in r²SCAN is typically 20 to 30% too narrow, by our tests."], "caution": "Some of these results are doubtful; see the notes after them.", "structure": {"cell": {"a": 9.394, "b": 9.705, "c": 7.637, "beta": 111.59}, "sites": [["Fr", "4e", 0, 0.1039, 0.25], ["La", "4e", 0, 0.6017, 0.25], ["C", "8f", 0.221, 0.3782, 0.2424], ["O", "8f", 0.0897, 0.3836, 0.1017], ["O", "8f", 0.1798, 0.2135, 0.749], ["O", "8f", 0.2556, 0.0309, 0.628]], "relaxed_in": "r²SCAN", "starting_structure": "a guess, made by putting other elements into another crystal's structure, with its cell estimated from like compounds, by learned potentials and a fit to DFT's volumes"}, "values": {"electron_mass_mₑ": 2.5, "electron_masses_by_direction_mₑ": {"at 5° from the normal to the bc plane": 1.5, "along b": 3.7, "at 5° from c": 4.0}, "electron_density_of_states_mass_mₑ": 2.3, "effective_density_of_conduction_states_at_300_K_per_cm3": 8.9e+19, "conduction_bottom_at": "zone-boundary point k = (0, 1, 0)", "distance_to_the_next_conduction_band_eV": 0.13, "hole_mass_mₑ": 5.3, "hole_masses_by_direction_mₑ": {"at 13° from the normal to the ab plane": 2.4, "at 13° from a": 12, "along b": 16}, "hole_density_of_states_mass_mₑ": 7.2, "effective_density_of_valence_states_at_300_K_per_cm3": 4.9e+20, "valence_top_at": "zone-boundary point k = (0, 1, 0)", "distance_to_the_next_valence_band_eV": 0.09}, "ground_state": {"method": "r²SCAN", "program": "dft", "energy_above_hull_meV_per_atom": 0, "magnetic_order": "none"}, "notes_on_the_results": {"on_the_method": {"known_error": "We have no test on bands as narrow as its holes', whose masses depend strongly on the functional, and whose real carriers often hop as small polarons, while in our tests the electrons' masses of 12 semiconductors were 8% off HSE06's."}}, "run_times": {"this_property": ["r²SCAN single point with band energies, 5 runs (20 atoms, 36 k-points): from 11 s (bands at 85 k-points) to 50 s (bands at 320 k-points) on 16 vCPUs (Intel Xeon), summing to 2.7 min.", "BoltzTraP2, band interpolation and Boltzmann transport (20 atoms, 16 bands, 396 irreducible k-points): 6 s on 4 vCPUs (AMD EPYC).", "Together these used 44 vCPU-minutes."]}}